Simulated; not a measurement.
{"formula": "YMnC2", "space_group": "P6_3/mmc", "property": "altermagnetism and spin splitting", "method": {"name": "r²SCAN", "program": "dft", "known_error": "Its classing of a given order agreed with a second analysis for all 137 antiferromagnets in our tests, so it is as sure as the calculated order and structure."}, "notes": ["The remaining notes are on the crystal's structure and ground state.", "r²SCAN can give a metal moments that are too large, or that the real one lacks, and can choose the wrong order."], "caution": "The crystal's structure or ground state is in some doubt; see the notes after the results.", "values": {"is_altermagnet": false, "largest_spin_moment_within_a_sphere_μB": 2.94}, "structure": {"cell": {"a": 3.492, "c": 9.368}, "sites": [["Y", "2a", 0, 0, 0], ["Mn", "2c", "1/3", "2/3", 0.25], ["C", "4f", "1/3", "2/3", 0.6722]], "relaxed_in": "r²SCAN", "starting_structure": "a guess, made by putting other elements into a known structure and scaling its cell"}, "ground_state": {"method": "r²SCAN", "program": "dft", "energy_above_hull_meV_per_atom": 38, "magnetic_order": "antiferromagnetic"}, "notes_on_the_results": {"notes": ["In the calculated order, spins are parallel out to 3.49 Å, and opposed in half of the Mn–Mn pairs at 5.10 Å and in none at 6.05 Å. The real crystal's pattern can be another.", "It isn't an altermagnet, since a translation takes one spin's atoms to the other's, which makes the two spins' bands the same at every k-point. None of the orders that were searched is one.", "The remaining notes are on the crystal's structure and ground state.", "The crystal lies 38 meV per atom above another structure of this formula, one built by analogy with a form of YNiC₂, in space group Amm2."]}}